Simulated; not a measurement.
{"series": "The Σ19 (331)[1-10] symmetric tilt boundary in CsCl type crystals", "what_changes": "the crystal", "about": "These values are gathered from the members' own records, and the series may have further members that aren't given here. A pair of members is compared in the methods that have both. The methods disagree on it if two put it in opposite orders, each by more than any stated margin, and it's otherwise too close to tell if one is within that margin. Signs are counted likewise. A percentage is null where the mean size is within the margin. Agreement between methods doesn't show that they're right.", "quantities": [{"quantity": "the boundary's energy, in J/m²", "methods_and_checks": [{"for": ["CoAl"], "about": "DFT at 0 K in the DFT code, on the lowest form that a search with potentials found, but for any that was set aside. The boundary has the crystal's own composition. The parted faces keep the boundary's repeat, with no larger reconstruction, and may keep part of the boundary. A larger repeat or a further search may find a weaker cut. Our energies of conducting compounds' boundaries have no lab check, as we found no usable measurement."}, {"for": ["IrAl", "NiAl", "RhAl", "RuAl"], "about": "DFT at 0 K in the DFT code, on the lowest form that a search with potentials found, but for any that was set aside. r²SCAN relaxed it, and PBEsol and RPBE are single points, scaled to their own bulk volumes. The boundary has the crystal's own composition. The parted faces keep the boundary's repeat, with no larger reconstruction, and may keep part of the boundary. A larger repeat or a further search may find a weaker cut. Our energies of conducting compounds' boundaries have no lab check, as we found no usable measurement."}], "members": [{"member": "CoAl"}, {"member": "IrAl", "r²SCAN": 1.665, "PBEsol": 1.626, "RPBE": 1.403}, {"member": "NiAl", "note": "Few or none of the search's random starts led straight to this form, so a lower one may well exist.", "r²SCAN": 1.379, "PBEsol": 1.278, "RPBE": 1.13}, {"member": "RhAl", "r²SCAN": 1.696, "PBEsol": 1.669, "RPBE": 1.444}, {"member": "RuAl", "r²SCAN": 1.684, "PBEsol": 1.682, "RPBE": 1.498}]}, {"quantity": "the work of separation, in J/m²", "methods_and_checks": [{"for": ["CoAl"], "about": "DFT at 0 K in the DFT code, on the lowest form that a search with potentials found, but for any that was set aside. The boundary has the crystal's own composition. The parted faces keep the boundary's repeat, with no larger reconstruction, and may keep part of the boundary. A larger repeat or a further search may find a weaker cut. Our energies of conducting compounds' boundaries have no lab check, as we found no usable measurement."}, {"for": ["IrAl", "NiAl", "RhAl", "RuAl"], "about": "DFT at 0 K in the DFT code, on the lowest form that a search with potentials found, but for any that was set aside. r²SCAN relaxed it, and PBEsol and RPBE are single points, scaled to their own bulk volumes. The boundary has the crystal's own composition. The parted faces keep the boundary's repeat, with no larger reconstruction, and may keep part of the boundary. A larger repeat or a further search may find a weaker cut. Our energies of conducting compounds' boundaries have no lab check, as we found no usable measurement."}], "members": [{"member": "CoAl"}, {"member": "IrAl", "r²SCAN": 3.04, "PBEsol": 3.2, "RPBE": 2.48}, {"member": "NiAl", "note": "Few or none of the search's random starts led straight to this form, so a lower one may well exist.", "r²SCAN": 2.7, "PBEsol": 2.88, "RPBE": 2.19}, {"member": "RhAl", "r²SCAN": 2.85, "PBEsol": 3.02, "RPBE": 2.3}, {"member": "RuAl", "r²SCAN": 3.61, "PBEsol": 3.83, "RPBE": 3.03}]}, {"quantity": "the excess volume, in Å³/Å²", "methods_and_checks": [{"for": ["CoAl"], "about": "DFT at 0 K in the DFT code, on the lowest form that a search with potentials found, but for any that was set aside. The boundary has the crystal's own composition. The parted faces keep the boundary's repeat, with no larger reconstruction, and may keep part of the boundary. A larger repeat or a further search may find a weaker cut. Our energies of conducting compounds' boundaries have no lab check, as we found no usable measurement."}, {"for": ["IrAl", "NiAl", "RhAl", "RuAl"], "about": "DFT at 0 K in the DFT code, on the lowest form that a search with potentials found, but for any that was set aside. r²SCAN relaxed it, and PBEsol and RPBE are single points, scaled to their own bulk volumes. The boundary has the crystal's own composition. The parted faces keep the boundary's repeat, with no larger reconstruction, and may keep part of the boundary. A larger repeat or a further search may find a weaker cut. Our energies of conducting compounds' boundaries have no lab check, as we found no usable measurement."}], "members": [{"member": "CoAl"}, {"member": "IrAl", "r²SCAN": 0.47}, {"member": "NiAl", "note": "Few or none of the search's random starts led straight to this form, so a lower one may well exist.", "r²SCAN": 0.32}, {"member": "RhAl", "r²SCAN": 0.45}, {"member": "RuAl", "r²SCAN": 0.35}]}]}